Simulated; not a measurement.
{"series": "Ordered monolayers: R–PO(OH)₂ → RPO₃H* + ½ H₂; bare Ru(0001); 4.54 molecules per nm²", "what_changes": "the tail", "about": "These values are gathered from the members' own records, and the series may have further members that aren't given here. A pair of members is compared in the methods that have both. The methods disagree on it if two put it in opposite orders, each by more than any stated margin, and it's otherwise too close to tell if one is within that margin. Signs are counted likewise. A percentage is null where the mean size is within the margin. Agreement between methods doesn't show that they're right.", "quantities": [{"quantity": "the energy of the equation, per molecule, in eV", "methods_and_checks": ["Plane-wave PAW DFT in VASP 6.6.1, at 0 K with no vibrations. rev-vdW-DF2 relaxed the structures, and r²SCAN+rVV10, optB88-vdW and BEEF-vdW are single points on those. These calculations missed our marks against measured monolayers, as their changes of work function are off by 69 to 87%, mostly too negative, and their energies are unchecked. A second, harder search of 55 random layers found a packing over 0.1 eV lower for 3 of them, by up to 0.3 eV (16%). It moved their changes of work function, which depend strongly on the packing, by about 0.14 eV (12%) on average, and by up to 1.6 eV."], "members": [{"member": "R = ethyl", "rev-vdW-DF2": -2.21, "r²SCAN+rVV10": -2.54, "optB88-vdW": -2.34, "BEEF-vdW": -1.55}, {"member": "R = butyl", "rev-vdW-DF2": -2.35, "r²SCAN+rVV10": -2.69, "optB88-vdW": -2.55, "BEEF-vdW": -1.66}, {"member": "R = phenyl", "rev-vdW-DF2": -2.42, "r²SCAN+rVV10": -2.78, "optB88-vdW": -2.62, "BEEF-vdW": -1.67}, {"member": "R = benzyl", "rev-vdW-DF2": -2.25, "r²SCAN+rVV10": -2.62, "optB88-vdW": -2.48, "BEEF-vdW": -1.33}, {"member": "R = octyl", "rev-vdW-DF2": -2.68, "r²SCAN+rVV10": -3.02, "optB88-vdW": -3.02, "BEEF-vdW": -1.9}, {"member": "R = 11-aminoundecyl", "rev-vdW-DF2": -3.06, "r²SCAN+rVV10": -3.41, "optB88-vdW": -3.53, "BEEF-vdW": -2.16}, {"member": "R = undecyl", "rev-vdW-DF2": -2.94, "r²SCAN+rVV10": -3.28, "optB88-vdW": -3.38, "BEEF-vdW": -2.07}, {"member": "R = 12,12,12-trifluorododecyl", "rev-vdW-DF2": -3.03, "r²SCAN+rVV10": -3.39, "optB88-vdW": -3.53, "BEEF-vdW": -2.23}, {"member": "R = biphenyl-4-yl", "rev-vdW-DF2": -2.64, "r²SCAN+rVV10": -2.99, "optB88-vdW": -2.96, "BEEF-vdW": -1.76}, {"member": "R = dodecyl", "rev-vdW-DF2": -3.02, "r²SCAN+rVV10": -3.38, "optB88-vdW": -3.5, "BEEF-vdW": -2.08}, {"member": "R = octadecyl", "rev-vdW-DF2": -3.56, "r²SCAN+rVV10": -3.93, "optB88-vdW": -4.26, "BEEF-vdW": -2.47}], "agreement": {"margin": 0.1, "all methods": {"on_each_member's_sign": {"agree": 11, "disagree": 0}, "on_each_pair's_order": {"agree": 43, "disagree": 1, "too_close_to_tell": 11}}, "r²SCAN+rVV10 against rev-vdW-DF2": {"on_each_member's_sign": {"agree": 11, "disagree": 0}, "on_each_pair's_order": {"agree": 46, "disagree": 0, "too_close_to_tell": 9}, "mean_difference": -0.352, "mean_absolute_difference_as_percent_of_the_mean_size": 12.8, "mean_absolute_difference_in_changes_between_members_as_percent_of_their_mean_size": 3.2}, "optB88-vdW against rev-vdW-DF2": {"on_each_member's_sign": {"agree": 11, "disagree": 0}, "on_each_pair's_order": {"agree": 46, "disagree": 0, "too_close_to_tell": 9}, "mean_difference": -0.365, "mean_absolute_difference_as_percent_of_the_mean_size": 13.3, "mean_absolute_difference_in_changes_between_members_as_percent_of_their_mean_size": 40.6}, "BEEF-vdW against rev-vdW-DF2": {"on_each_member's_sign": {"agree": 11, "disagree": 0}, "on_each_pair's_order": {"agree": 43, "disagree": 0, "too_close_to_tell": 12}, "mean_difference": 0.844, "mean_absolute_difference_as_percent_of_the_mean_size": 30.8, "mean_absolute_difference_in_changes_between_members_as_percent_of_their_mean_size": 29.4}}}, {"quantity": "the change of work function, in eV", "methods_and_checks": ["Plane-wave PAW DFT in VASP 6.6.1, at 0 K with no vibrations. rev-vdW-DF2 relaxed the structures, and r²SCAN+rVV10, optB88-vdW and BEEF-vdW are single points on those. These calculations missed our marks against measured monolayers, as their changes of work function are off by 69 to 87%, mostly too negative, and their energies are unchecked. A second, harder search of 55 random layers found a packing over 0.1 eV lower for 3 of them, by up to 0.3 eV (16%). It moved their changes of work function, which depend strongly on the packing, by about 0.14 eV (12%) on average, and by up to 1.6 eV."], "members": [{"member": "R = ethyl", "rev-vdW-DF2": -2.75, "r²SCAN+rVV10": -2.71, "optB88-vdW": -2.7, "BEEF-vdW": -2.51}, {"member": "R = butyl", "rev-vdW-DF2": -2.74, "r²SCAN+rVV10": -2.69, "optB88-vdW": -2.68, "BEEF-vdW": -2.51}, {"member": "R = phenyl", "rev-vdW-DF2": -2.79, "r²SCAN+rVV10": -2.78, "optB88-vdW": -2.74, "BEEF-vdW": -2.58}, {"member": "R = benzyl", "rev-vdW-DF2": -2.46, "r²SCAN+rVV10": -2.43, "optB88-vdW": -2.41, "BEEF-vdW": -2.25}, {"member": "R = octyl", "rev-vdW-DF2": -2.72, "r²SCAN+rVV10": -2.68, "optB88-vdW": -2.67, "BEEF-vdW": -2.49}, {"member": "R = 11-aminoundecyl", "rev-vdW-DF2": -3.0, "r²SCAN+rVV10": -2.96, "optB88-vdW": -2.95, "BEEF-vdW": -2.76}, {"member": "R = undecyl", "rev-vdW-DF2": -2.62, "r²SCAN+rVV10": -2.58, "optB88-vdW": -2.57, "BEEF-vdW": -2.38}, {"member": "R = 12,12,12-trifluorododecyl", "rev-vdW-DF2": -1.21, "r²SCAN+rVV10": -1.15, "optB88-vdW": -1.15, "BEEF-vdW": -0.96}, {"member": "R = biphenyl-4-yl", "rev-vdW-DF2": -2.8, "r²SCAN+rVV10": -2.81, "optB88-vdW": -2.76, "BEEF-vdW": -2.6}, {"member": "R = dodecyl", "rev-vdW-DF2": -2.69, "r²SCAN+rVV10": -2.65, "optB88-vdW": -2.64, "BEEF-vdW": -2.47}, {"member": "R = octadecyl", "rev-vdW-DF2": -2.7, "r²SCAN+rVV10": -2.66, "optB88-vdW": -2.65, "BEEF-vdW": -2.47}], "agreement": {"margin": 0.3, "all methods": {"on_each_member's_sign": {"agree": 11, "disagree": 0}, "on_each_pair's_order": {"agree": 14, "disagree": 0, "too_close_to_tell": 41}}, "r²SCAN+rVV10 against rev-vdW-DF2": {"on_each_member's_sign": {"agree": 11, "disagree": 0}, "on_each_pair's_order": {"agree": 15, "disagree": 0, "too_close_to_tell": 40}, "mean_difference": 0.0345, "mean_absolute_difference_as_percent_of_the_mean_size": 1.4, "mean_absolute_difference_in_changes_between_members_as_percent_of_their_mean_size": 4.9}, "optB88-vdW against rev-vdW-DF2": {"on_each_member's_sign": {"agree": 11, "disagree": 0}, "on_each_pair's_order": {"agree": 15, "disagree": 0, "too_close_to_tell": 40}, "mean_difference": 0.0509, "mean_absolute_difference_as_percent_of_the_mean_size": 2.0, "mean_absolute_difference_in_changes_between_members_as_percent_of_their_mean_size": 1.3}, "BEEF-vdW against rev-vdW-DF2": {"on_each_member's_sign": {"agree": 11, "disagree": 0}, "on_each_pair's_order": {"agree": 14, "disagree": 0, "too_close_to_tell": 41}, "mean_difference": 0.227, "mean_absolute_difference_as_percent_of_the_mean_size": 8.8, "mean_absolute_difference_in_changes_between_members_as_percent_of_their_mean_size": 4.6}}}]}